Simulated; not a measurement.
{"formula": "Ba6Gd2W3O18", "space_group": "R-3m", "property": "magnetic ground state among collinear orders", "method": {"name": "r²SCAN", "program": "dft", "known_error": "On compounds whose moments are Gd's in our tests, it told rightly whether a magnet has a net moment or is an antiferromagnet in 74 of 88, and gave a net moment to 14 of the 68 antiferromagnets. Its competing phases and elements may have used any of our builds. Put on one zero, their energies agreed within 0.13 meV per atom in nine of ten, but about one magnetic run in fifty ended in another state."}, "notes": ["The moments are spins alone, and a site's is that within a sphere whose radius is about 0.4 of its atom's shortest bond.", "The values with spin–orbit coupling rest on a further run, with no atom moved and the spins started along c. All the others leave it out.", "In a wide-gap oxide of Ti, V, Nb, Ta, Mo or W, the gap in r²SCAN is typically 0 to 15% below the measured edge of absorption, by our tests."], "caution": "Some of these results are doubtful; see the notes after them.", "structure": {"cell": {"a": 5.922, "c": 43.114}, "sites": [["Ba", "6c", 0, 0, 0.0889], ["Ba", "6c", 0, 0, 0.1869], ["Ba", "6c", 0, 0, 0.364], ["Gd", "6c", 0, 0, 0.2749], ["W", "3a", 0, 0, 0], ["W", "6c", 0, 0, 0.4496], ["O", "18h", 0.1516, 0.8484, 0.4192], ["O", "18h", 0.1537, 0.8463, 0.9745], ["O", "18h", 0.1578, 0.8422, 0.5299]], "relaxed_in": "r²SCAN", "starting_structure": "a guess, made by putting other elements into another crystal's structure, and relaxing or resizing it with learned potentials"}, "values": {"magnetic_order": "ferromagnetic", "kind_of_order_is_decided_in_this_method": false, "net_moment_μB_per_formula_unit": 14.0, "magnetisation_T": 0.37, "site_moments_μB": {"Gd": 6.81}, "with_spin_orbit": {"sizes_of_spin_moments_μB": {"Gd": 6.78}, "net_spin_moment_μB_per_formula_unit": 13.95}, "without_it_on_the_same_k_points": {"sizes_of_spin_moments_μB": {"Gd": 6.81}, "net_spin_moment_μB_per_formula_unit": 14.0}}, "ground_state": {"method": "r²SCAN", "program": "dft", "energy_above_hull_meV_per_atom": 0}, "notes_on_the_results": {"notes": ["The lowest orders that were compared lie within 1 meV per magnetic atom of each other, so in this method the crystal would order only below about 10 K, if at all, unless other pairs of spins couple more strongly.", "The magnetic order is undecided, since the lowest states are too close to rank with confidence. One of them has opposed spins and no net moment, and the values are for another.", "This is the lowest state found from eight collinear starts. The gap depends on the order: in r²SCAN and on the same k-points, another state, with opposed spins and no net moment, has a gap that is 0.08 eV wider."]}}